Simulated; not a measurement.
{"material": "P6₃mc Al₄SiC₄(10-10) on R3m MoS₂(0001)", "family": "junctions of semiconductors and insulators", "design": {"substrate": "MoS2 R3m", "film": "Al4SiC4", "fit": 1}, "method": "One abrupt interface between two stoichiometric slabs in vacuum, at 0 K, with the film strained to the substrate. Indices are on the axes of each space group's standard setting. Each crystal was relaxed beforehand in r²SCAN+rVV10 in VASP. The learned potential PET-MAD ranked its faces and endings, and with D3 chose the arrangement, and but for magnetic metals and some other magnets set the film's thinning and inner displacements and each slab's far face, which DFT holds as they are. r²SCAN+rVV10 in our DFT code (PAW, 480 eV, dipole correction) relaxed up to 6 Å on each side of the interface, and the same atoms of each slab alone, for up to three pairs of endings. The values are those of the pair with the highest work of separation less the cost of its two cuts, which is the potential's less what the bare slabs gain in DFT. Band edges are those of the unstrained bulk crystals in HSE06, plus any spin–orbit shift from r²SCAN in VASP, lined up by the atoms' potentials in each slab's middle, and followed to the interface along any field there.", "check_against_measurements": {"summary": "The valence offsets were compared with published measurements on 103 pairs, whatever face was measured, and the conduction offsets on 40, many of them derived from measured gaps. They were 0.91 and 0.93 eV off (root mean square). Half of the valence offsets were within 0.38 eV, but 19 missed by over 1 eV, and the worst by 3.9 eV. Sorted afterwards, those with a face that is said to be made neutral by a partly filled plane, or with a warning of a field, did no better than predicting no change, and those with a gap of over 6 eV were about 1.2 eV off. The work and the dipole are unchecked. About a fifth of the library was added after this comparison: most of its magnets, ordered alloys and semimetals, every crystal of over 24 atoms, and those with Pr, Nd or a noble gas.", "properties": {"valence offset": {"bar": "missed, with a mean error in a change of 0.92 eV, against a bar of 0.35 and 1.76 for predicting no change", "least_change_taken_as_resolved": "0.95 eV"}, "conduction offset": {"bar": "missed, with a mean error in a change of 0.70 eV, against a bar of 0.35 and 1.42 for predicting no change", "least_change_taken_as_resolved": "0.95 eV"}}}, "known_limit": "Our DFT code often warns that a k-mesh, which is shifted off Γ, lacks the crystal's symmetry. For 107 bulk crystals with that warning, the HSE06 gaps were within 0.1 eV of VASP's. Its effect on the slabs is untested.", "warnings": ["Nothing tests how far the two crystals would react in time, or whether this interface could be grown. Other faces, endings or oxygen contents can give very different values."], "caution": "Some of these results are doubtful; see the notes after them.", "substrate": {"formula": "MoS2", "space_group": "R3m", "lattice_lengths_A": [3.178, 3.178, 18.608], "face": "(0001)", "cells_in_the_ending": 1, "outer_planes_before_relaxing": "S, Mo at 1.6 Å", "on_the_relaxed_bare_face": "each element's outermost atom lies at a depth of 0.0 Å for S and 1.6 Å for Mo", "hse06_gap_eV": 1.41, "r2scan_rvv10_gap_without_spin_orbit_coupling_eV": 1.02, "spin_orbit_coupling_included": true, "bare_ionisation_energy_eV": 5.74, "bare_electron_affinity_eV": 4.33}, "film": {"formula": "Al4SiC4", "space_group": "P6_3mc", "lattice_lengths_A": [3.27, 3.27, 21.644], "face": "(10-10)", "cells_in_the_ending": 1, "outer_planes_before_relaxing": "Al₃C₂, Al₂Si₂C₄ at 0.9 Å, Al₃C₂ at 1.9 Å, Al₃C₂ at 2.8 Å", "on_the_relaxed_bare_face": "each element's outermost atom lies at a depth of 0.0 Å for C, 0.0 Å for Al and 1.1 Å for Si", "note": "The lattice lengths are the unstrained crystal's, and the bare levels the strained film's.", "hse06_gap_eV": 1.93, "r2scan_rvv10_gap_without_spin_orbit_coupling_eV": 1.44, "spin_orbit_coupling_included": false, "bare_ionisation_energy_eV": 4.99, "bare_electron_affinity_eV": 3.05}, "fit": "1 cell of Al₄SiC₄(10-10) on 8 of MoS₂(0001), with [1-210] along [1-210], in 70.0 Å² and 240 atoms; the film is strained by +1.7% and −2.8% in the plane and +0.8% along its normal", "values": {"valence_offset_eV": -0.17, "conduction_offset_eV": 0.35, "work_of_separation_J_per_m2": 0.94, "shortest_distance_across_A": 1.78, "interface_dipole_eV": -0.92, "alignment": "straddling (type I), with the lower conduction edge in MoS₂ and the higher valence edge in MoS₂"}, "standard_errors": {}, "definitions": {"valence_offset_eV": "The film's valence edge less the substrate's.", "conduction_offset_eV": "The film's conduction edge less the substrate's.", "work_of_separation_J_per_m2": "The energy to part the interface into two relaxed slabs, with the film still strained.", "shortest_distance_across_A": "The shortest distance between an atom of the substrate and one of the film.", "interface_dipole_eV": "How far joining raises the film's levels against the substrate's, from where a common vacuum level puts them."}, "search": ["the learned potential PET-MAD, with D3's dispersion, relaxed 32 placings, and has a work of separation of 1.06 J/m² for this one", "MoS₂ ends, before relaxing and in one cell of its face, in S, Mo at 1.6 Å", "Al₄SiC₄ ends, before relaxing and in one cell of its face, in Al₃C₂, Al₂Si₂C₄ at 0.9 Å, Al₃C₂ at 1.9 Å, Al₃C₂ at 2.8 Å"], "other_endings": [], "bonding": "shortest distance across 1.78 Å (C–S, the film's atom first); contacts within 1.17 times their covalent radii and 0.7 Å of both atoms' shortest: C–S 1.4 per nm² at 1.78 Å, Al–S 5.7 per nm² at 2.35–2.51 Å", "structure": {"cell_A": [[3.178, 0.0, 0.0], [0.0, 22.015, 0.0], [0.0, 0.0, 60.48]], "symbols": "S Mo S S Mo S S Mo S S Mo S S Mo S S Mo S S Mo S S Mo S S Mo S S Mo S S Mo S S Mo S S Mo S S Mo S S Mo S S Mo S S Mo S S Mo S S Mo S S Mo S S Mo S S Mo S S Mo S S Mo S S Mo S S Mo S S Mo S S Mo S S Mo S S Mo S S Mo S S Mo S Al Al Al C C Al Al Si Si C C C C Al Al Al C C Al Al Al C C Al Al Si Si C C C C Al Al Al C C Al Al Al C C Al Al Si Si C C C C Al Al Al C C Al Al Al C C Al Al Si Si C C C C Al Al Al C C Al Al Al C C Al Al Si Si C C C C Al Al Al C C Al Al Al C C Al Al Si Si C C C C Al Al Al C C Al Al Al C C Al Al Si Si C C C C Al Al Al C C Al Al Al C C Al Al Si Si C C C C Al Al Al C C", "substrate_atoms": 96, "positions_from_the_learned_potential_A": [[1.59, 0.93, 7.45], [1.59, 2.76, 9.0], [1.59, 0.93, 10.56], [3.18, 0.0, 13.59], [3.18, 1.83, 15.15], [0.0, 0.0, 16.7], [-0.0, 1.83, 19.8], [1.59, 0.92, 21.35], [0.0, 1.83, 22.91], [1.58, 0.99, 26.02], [1.53, 2.8, 27.61], [1.58, 0.98, 29.17], [3.18, 3.68, 7.45], [3.18, 5.51, 9.0], [3.18, 3.68, 10.56], [1.59, 2.75, 13.59], [1.59, 4.59, 15.15], [1.59, 2.75, 16.7], [1.59, 4.59, 19.8], [3.18, 3.67, 21.35], [1.59, 4.59, 22.91], [3.1, 3.74, 26.06], [3.07, 5.53, 27.68], [3.09, 3.68, 29.16], [1.59, 6.43, 7.45], [1.59, 8.26, 9.0], [1.59, 6.43, 10.56], [3.18, 5.5, 13.59], [3.18, 7.34, 15.15], [0.0, 5.5, 16.7], [-0.0, 7.34, 19.8], [1.59, 6.42, 21.35], [0.0, 7.34, 22.91], [1.48, 6.41, 26.11], [1.47, 8.3, 27.6], [1.46, 6.47, 29.26], [3.18, 9.18, 7.45], [3.18, 11.02, 9.0], [3.18, 9.18, 10.56], [1.59, 8.26, 13.59], [1.59, 10.09, 15.15], [1.59, 8.26, 16.7], [1.59, 10.09, 19.8], [3.18, 9.17, 21.35], [1.59, 10.09, 22.91], [3.07, 9.09, 25.95], [3.08, 11.06, 27.31], [3.05, 9.37, 29.04], [1.59, 11.93, 7.45], [1.59, 13.77, 9.0], [1.59, 11.93, 10.56], [3.18, 11.01, 13.59], [3.18, 12.84, 15.15], [0.0, 11.01, 16.7], [-0.0, 12.84, 19.8], [1.59, 11.92, 21.35], [0.0, 12.84, 22.91], [1.51, 11.91, 25.7], [1.54, 13.75, 27.24], [1.49, 11.99, 28.8], [3.18, 14.69, 7.45], [3.18, 16.52, 9.0], [3.18, 14.69, 10.56], [1.59, 13.76, 13.59], [1.59, 15.59, 15.15], [1.59, 13.76, 16.7], [1.59, 15.59, 19.8], [3.18, 14.68, 21.35], [1.59, 15.59, 22.91], [3.17, 14.79, 25.76], [0.19, 16.63, 27.42], [3.14, 14.66, 28.76], [1.59, 17.44, 7.45], [1.59, 19.27, 9.0], [1.59, 17.44, 10.56], [3.18, 16.51, 13.59], [3.18, 18.35, 15.15], [0.0, 16.51, 16.7], [-0.0, 18.35, 19.8], [1.59, 17.43, 21.35], [0.0, 18.35, 22.91], [1.76, 17.54, 25.88], [1.7, 19.27, 27.53], [1.94, 17.46, 29.1], [3.18, 20.19, 7.45], [3.18, 0.01, 9.0], [3.18, 20.19, 10.56], [1.59, 19.26, 13.59], [1.59, 21.1, 15.15], [1.59, 19.26, 16.7], [1.59, 21.1, 19.8], [3.18, 20.18, 21.35], [1.59, 21.1, 22.91], [0.08, 20.27, 26.0], [0.01, 0.09, 27.59], [0.07, 20.22, 29.05], [1.18, 4.52, 53.01], [1.18, 21.37, 52.55], [1.17, 8.34, 52.73], [1.18, 1.21, 52.52], [1.18, 6.48, 53.03], [2.77, 16.74, 52.15], [2.77, 6.25, 51.99], [2.77, 13.05, 51.65], [2.77, 1.94, 51.95], [2.77, 14.76, 52.09], [2.76, 3.84, 52.2], [2.76, 9.27, 51.85], [2.77, 20.38, 51.82], [1.18, 15.1, 51.05], [1.18, 10.31, 51.05], [1.18, 19.3, 51.12], [1.18, 12.32, 50.97], [1.18, 17.32, 51.29], [2.77, 4.2, 50.23], [2.77, 21.42, 50.01], [2.77, 8.32, 50.0], [2.77, 1.41, 49.97], [2.77, 6.41, 50.09], [1.18, 17.05, 49.28], [1.18, 6.0, 49.12], [1.18, 12.98, 49.03], [1.18, 1.99, 49.1], [1.18, 14.83, 49.16], [1.18, 3.88, 49.17], [1.18, 9.39, 49.09], [1.18, 20.36, 49.08], [2.77, 15.25, 48.18], [2.77, 10.36, 48.17], [2.77, 19.37, 48.2], [2.77, 12.35, 48.15], [2.77, 17.41, 48.27], [1.18, 4.19, 47.25], [1.18, 21.4, 47.22], [1.18, 8.36, 47.23], [1.18, 1.36, 47.24], [1.18, 6.44, 47.24], [2.77, 17.07, 46.31], [2.77, 6.06, 46.26], [2.77, 12.98, 46.29], [2.77, 1.97, 46.28], [2.77, 14.85, 46.3], [2.77, 3.85, 46.27], [2.77, 9.39, 46.3], [2.77, 20.4, 46.28], [1.18, 15.2, 45.32], [1.18, 10.39, 45.36], [1.18, 19.36, 45.34], [1.18, 12.37, 45.34], [1.18, 17.44, 45.33], [2.77, 4.19, 44.4], [2.77, 21.4, 44.37], [2.77, 8.36, 44.38], [2.77, 1.36, 44.38], [2.77, 6.44, 44.39], [1.18, 17.07, 43.46], [1.18, 6.06, 43.41], [1.18, 12.98, 43.44], [1.18, 1.97, 43.43], [1.18, 14.85, 43.45], [1.18, 3.85, 43.41], [1.18, 9.39, 43.44], [1.18, 20.4, 43.43], [2.77, 15.2, 42.47], [2.77, 10.39, 42.5], [2.77, 19.36, 42.49], [2.77, 12.37, 42.48], [2.77, 17.44, 42.48], [1.18, 4.19, 41.54], [1.18, 21.4, 41.51], [1.18, 8.36, 41.52], [1.18, 1.36, 41.53], [1.18, 6.44, 41.54], [2.77, 17.07, 40.6], [2.77, 6.06, 40.56], [2.77, 12.98, 40.59], [2.77, 1.97, 40.57], [2.77, 14.85, 40.6], [2.77, 3.85, 40.56], [2.77, 9.39, 40.59], [2.77, 20.4, 40.57], [1.18, 15.2, 39.62], [1.18, 10.39, 39.65], [1.18, 19.36, 39.64], [1.18, 12.37, 39.63], [1.18, 17.44, 39.62], [2.77, 4.19, 38.69], [2.77, 21.4, 38.66], [2.77, 8.36, 38.67], [2.77, 1.36, 38.68], [2.77, 6.44, 38.68], [1.18, 17.07, 37.75], [1.18, 6.06, 37.7], [1.18, 12.98, 37.73], [1.18, 1.97, 37.72], [1.18, 14.85, 37.74], [1.18, 3.85, 37.71], [1.18, 9.39, 37.73], [1.18, 20.4, 37.72], [2.77, 15.2, 36.76], [2.77, 10.39, 36.79], [2.77, 19.36, 36.78], [2.77, 12.37, 36.77], [2.77, 17.44, 36.77], [1.2, 4.26, 35.82], [1.17, 21.36, 35.83], [1.19, 8.34, 35.84], [1.19, 1.35, 35.86], [1.2, 6.4, 35.75], [2.7, 17.03, 34.84], [2.79, 6.07, 34.71], [2.76, 12.98, 34.99], [2.78, 1.99, 34.96], [2.75, 14.86, 34.86], [2.79, 3.86, 34.83], [2.79, 9.33, 34.97], [2.75, 20.36, 34.95], [1.16, 15.21, 33.84], [1.2, 10.33, 34.06], [1.14, 19.31, 33.95], [1.18, 12.33, 34.17], [1.1, 17.36, 33.75], [2.82, 4.19, 32.92], [2.74, 21.37, 33.03], [2.81, 8.31, 32.85], [2.79, 1.35, 33.06], [2.83, 6.35, 32.68], [0.92, 16.86, 31.79], [1.24, 5.82, 31.69], [1.18, 12.77, 32.36], [1.21, 2.09, 32.36], [1.17, 14.79, 31.92], [1.24, 3.78, 31.91], [1.22, 9.45, 32.23], [1.14, 20.35, 32.23], [2.77, 14.25, 31.02], [2.81, 10.37, 31.35], [2.71, 19.52, 31.28], [2.78, 12.31, 31.51], [2.43, 17.61, 30.78]], "relaxed_positions_A": [[1.59, 0.93, 7.45], [1.59, 2.76, 9.0], [1.59, 0.93, 10.56], [3.18, 0.0, 13.59], [3.18, 1.83, 15.15], [0.0, 0.0, 16.7], [0.0, 1.83, 19.8], [1.59, 0.92, 21.35], [0.0, 1.83, 22.91], [1.54, 0.97, 26.12], [1.49, 2.77, 27.7], [1.54, 0.94, 29.26], [3.18, 3.68, 7.45], [3.18, 5.51, 9.0], [3.18, 3.68, 10.56], [1.59, 2.75, 13.59], [1.59, 4.59, 15.15], [1.59, 2.75, 16.7], [1.59, 4.59, 19.8], [3.18, 3.67, 21.35], [1.59, 4.59, 22.91], [3.07, 3.72, 26.16], [3.05, 5.5, 27.78], [3.07, 3.64, 29.26], [1.59, 6.43, 7.45], [1.59, 8.26, 9.0], [1.59, 6.43, 10.56], [3.18, 5.5, 13.59], [3.18, 7.34, 15.15], [0.0, 5.5, 16.7], [0.0, 7.34, 19.8], [1.59, 6.42, 21.35], [0.0, 7.34, 22.91], [1.46, 6.39, 26.21], [1.44, 8.28, 27.68], [1.44, 6.44, 29.38], [3.18, 9.18, 7.45], [3.18, 11.02, 9.0], [3.18, 9.18, 10.56], [1.59, 8.26, 13.59], [1.59, 10.09, 15.15], [1.59, 8.26, 16.7], [1.59, 10.09, 19.8], [3.18, 9.17, 21.35], [1.59, 10.09, 22.91], [3.03, 9.05, 26.04], [3.05, 11.02, 27.37], [3.02, 9.36, 29.15], [1.59, 11.93, 7.45], [1.59, 13.77, 9.0], [1.59, 11.93, 10.56], [3.18, 11.01, 13.59], [3.18, 12.84, 15.15], [0.0, 11.01, 16.7], [0.0, 12.84, 19.8], [1.59, 11.92, 21.35], [0.0, 12.84, 22.91], [1.47, 11.87, 25.77], [1.51, 13.75, 27.29], [1.46, 11.98, 28.87], [3.18, 14.69, 7.45], [3.18, 16.52, 9.0], [3.18, 14.69, 10.56], [1.59, 13.76, 13.59], [1.59, 15.59, 15.15], [1.59, 13.76, 16.7], [1.59, 15.59, 19.8], [3.18, 14.68, 21.35], [1.59, 15.59, 22.91], [3.12, 14.74, 25.78], [0.03, 16.62, 27.37], [3.11, 14.69, 28.79], [1.59, 17.44, 7.45], [1.59, 19.27, 9.0], [1.59, 17.44, 10.56], [3.18, 16.51, 13.59], [3.18, 18.35, 15.15], [0.0, 16.51, 16.7], [0.0, 18.35, 19.8], [1.59, 17.43, 21.35], [0.0, 18.35, 22.91], [1.63, 17.51, 25.85], [1.63, 19.14, 27.58], [1.97, 17.42, 29.27], [3.18, 20.19, 7.45], [3.18, 0.01, 9.0], [3.18, 20.19, 10.56], [1.59, 19.26, 13.59], [1.59, 21.1, 15.15], [1.59, 19.26, 16.7], [1.59, 21.1, 19.8], [3.18, 20.18, 21.35], [1.59, 21.1, 22.91], [0.01, 20.23, 26.09], [-0.04, 0.09, 27.67], [0.02, 20.15, 29.09], [1.23, 4.51, 53.11], [1.23, 21.37, 52.65], [1.23, 8.33, 52.84], [1.24, 1.21, 52.62], [1.23, 6.47, 53.14], [2.82, 16.73, 52.25], [2.82, 6.24, 52.1], [2.82, 13.04, 51.76], [2.82, 1.93, 52.06], [2.82, 14.75, 52.19], [2.82, 3.84, 52.3], [2.82, 9.26, 51.95], [2.82, 20.37, 51.93], [1.24, 15.09, 51.15], [1.23, 10.3, 51.15], [1.23, 19.29, 51.23], [1.24, 12.31, 51.08], [1.23, 17.31, 51.4], [2.82, 4.19, 50.33], [2.83, 21.41, 50.12], [2.82, 8.31, 50.11], [2.82, 1.4, 50.08], [2.82, 6.4, 50.19], [1.23, 17.04, 49.38], [1.24, 5.99, 49.22], [1.24, 12.97, 49.14], [1.24, 1.98, 49.2], [1.23, 14.83, 49.27], [1.23, 3.87, 49.28], [1.24, 9.38, 49.19], [1.24, 20.36, 49.19], [2.82, 15.24, 48.28], [2.82, 10.35, 48.28], [2.82, 19.37, 48.31], [2.83, 12.34, 48.26], [2.82, 17.41, 48.37], [1.24, 4.18, 47.36], [1.24, 21.39, 47.33], [1.23, 8.35, 47.34], [1.24, 1.35, 47.34], [1.24, 6.43, 47.35], [2.83, 17.06, 46.42], [2.83, 6.05, 46.37], [2.83, 12.97, 46.4], [2.83, 1.96, 46.39], [2.82, 14.85, 46.41], [2.82, 3.84, 46.38], [2.83, 9.38, 46.4], [2.83, 20.39, 46.39], [1.24, 15.19, 45.43], [1.24, 10.38, 45.46], [1.24, 19.36, 45.45], [1.24, 12.36, 45.44], [1.24, 17.44, 45.44], [2.82, 4.18, 44.5], [2.83, 21.39, 44.47], [2.82, 8.35, 44.48], [2.82, 1.35, 44.49], [2.83, 6.43, 44.5], [1.24, 17.06, 43.56], [1.24, 6.05, 43.52], [1.24, 12.97, 43.55], [1.24, 1.96, 43.53], [1.24, 14.85, 43.56], [1.24, 3.84, 43.52], [1.24, 9.38, 43.55], [1.24, 20.39, 43.53], [2.82, 15.19, 42.58], [2.83, 10.38, 42.61], [2.83, 19.36, 42.6], [2.83, 12.36, 42.59], [2.83, 17.44, 42.58], [1.24, 4.18, 41.65], [1.24, 21.39, 41.62], [1.23, 8.35, 41.63], [1.24, 1.35, 41.64], [1.24, 6.43, 41.64], [2.83, 17.06, 40.71], [2.83, 6.05, 40.66], [2.83, 12.97, 40.69], [2.83, 1.96, 40.68], [2.82, 14.85, 40.7], [2.82, 3.84, 40.67], [2.83, 9.38, 40.69], [2.83, 20.39, 40.68], [1.24, 15.19, 39.72], [1.24, 10.38, 39.75], [1.24, 19.36, 39.74], [1.24, 12.36, 39.73], [1.24, 17.44, 39.73], [2.82, 4.18, 38.8], [2.83, 21.39, 38.76], [2.82, 8.35, 38.78], [2.82, 1.35, 38.78], [2.83, 6.43, 38.79], [1.24, 17.06, 37.86], [1.24, 6.05, 37.81], [1.24, 12.97, 37.84], [1.24, 1.96, 37.83], [1.24, 14.85, 37.85], [1.24, 3.84, 37.81], [1.24, 9.38, 37.84], [1.24, 20.39, 37.82], [2.82, 15.19, 36.87], [2.83, 10.38, 36.9], [2.83, 19.36, 36.89], [2.83, 12.36, 36.88], [2.83, 17.44, 36.88], [1.25, 4.25, 35.93], [1.23, 21.35, 35.94], [1.25, 8.34, 35.94], [1.25, 1.34, 35.96], [1.25, 6.4, 35.86], [2.78, 17.03, 34.95], [2.84, 6.07, 34.82], [2.82, 12.97, 35.08], [2.84, 1.99, 35.07], [2.81, 14.85, 34.96], [2.84, 3.85, 34.93], [2.84, 9.33, 35.06], [2.82, 20.36, 35.05], [1.22, 15.21, 33.93], [1.26, 10.33, 34.14], [1.22, 19.3, 34.04], [1.24, 12.33, 34.25], [1.18, 17.35, 33.87], [2.87, 4.17, 33.02], [2.82, 21.36, 33.15], [2.86, 8.32, 32.97], [2.85, 1.34, 33.18], [2.87, 6.34, 32.8], [1.05, 16.89, 31.9], [1.28, 5.82, 31.8], [1.24, 12.79, 32.44], [1.27, 2.07, 32.46], [1.24, 14.78, 32.01], [1.28, 3.77, 32.02], [1.27, 9.44, 32.32], [1.22, 20.37, 32.33], [2.83, 14.26, 31.09], [2.86, 10.36, 31.44], [2.8, 19.56, 31.35], [2.83, 12.3, 31.58], [2.6, 17.64, 30.92]], "largest_force_eV_per_A": 0.049}, "notes_on_the_results": {"warnings": ["Alone, the slab of Al₄SiC₄ has states deep in its gap, as a face that isn't fully reconstructed does. Its bare levels, the dipole and the work may therefore be far from a real surface's, and so may the line-up where the crystals hardly bond.", "The joined cell has next to no gap in r²SCAN, so the offsets depend on how the states there are filled."]}, "run_times": ["structure search with the learned potential PET-MAD and D3 (240 atoms): 681 s on 16 vCPUs (AMD EPYC).", "r²SCAN+rVV10 potentials and edges of a bulk crystal in our DFT code, 2 runs (3 to 18 atoms): 5 to 9 s each on 16 vCPUs (AMD EPYC).", "HSE06 band edges of a bulk crystal in our DFT code, 2 runs (3 to 18 atoms): 8 to 17 s each on 16 vCPUs (AMD EPYC).", "r²SCAN+rVV10 relaxation of a slab in our DFT code, 3 runs (96 to 240 atoms): 82 to 2,091 s each on 16 vCPUs (AMD EPYC, Intel Xeon).", "r²SCAN+rVV10 single point of a slab in our DFT code (240 atoms): 272 s on 60 vCPUs (AMD EPYC).", "r²SCAN+rVV10 single point of a slab in our DFT code, 2 runs (96 to 144 atoms): 75 to 78 s each on 16 vCPUs (AMD EPYC)."]}